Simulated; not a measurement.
{"material": "Fm-3m CaF₂(111) on P4₂/mnm TiO₂(110)", "family": "junctions of semiconductors and insulators", "design": {"substrate": "TiO2", "film": "CaF2", "fit": 1}, "method": "One abrupt interface between two stoichiometric slabs in vacuum, at 0 K, with the film strained to the substrate. Indices are on the axes of each space group's standard setting. Each crystal was relaxed beforehand in r²SCAN+rVV10 in VASP. The learned potential PET-MAD ranked its faces and endings, and with D3 chose the arrangement, and but for magnetic metals and some other magnets set the film's thinning and inner displacements and each slab's far face, which DFT holds as they are. r²SCAN+rVV10 in our DFT code (PAW, 480 eV, dipole correction) relaxed up to 6 Å on each side of the interface, and the same atoms of each slab alone, for up to three pairs of endings. The values are those of the pair with the highest work of separation less the cost of its two cuts, which is the potential's less what the bare slabs gain in DFT. Band edges are those of the unstrained bulk crystals in HSE06, plus any spin–orbit shift from r²SCAN in VASP, lined up by the atoms' potentials in each slab's middle, and followed to the interface along any field there.", "check_against_measurements": {"summary": "The valence offsets were compared with published measurements on 103 pairs, whatever face was measured, and the conduction offsets on 40, many of them derived from measured gaps. They were 0.91 and 0.93 eV off (root mean square). Half of the valence offsets were within 0.38 eV, but 19 missed by over 1 eV, and the worst by 3.9 eV. Sorted afterwards, those with a face that is said to be made neutral by a partly filled plane, or with a warning of a field, did no better than predicting no change, and those with a gap of over 6 eV were about 1.2 eV off. The work and the dipole are unchecked. About a fifth of the library was added after this comparison: most of its magnets, ordered alloys and semimetals, every crystal of over 24 atoms, and those with Pr, Nd or a noble gas.", "properties": {"valence offset": {"bar": "missed, with a mean error in a change of 0.92 eV, against a bar of 0.35 and 1.76 for predicting no change", "least_change_taken_as_resolved": "0.95 eV"}, "conduction offset": {"bar": "missed, with a mean error in a change of 0.70 eV, against a bar of 0.35 and 1.42 for predicting no change", "least_change_taken_as_resolved": "0.95 eV"}}}, "known_limit": "Our DFT code often warns that a k-mesh, which is shifted off Γ, lacks the crystal's symmetry. For 107 bulk crystals with that warning, the HSE06 gaps were within 0.1 eV of VASP's. Its effect on the slabs is untested.", "warnings": ["Nothing tests whether the two crystals would react, or whether this interface could be grown. Other faces, endings or oxygen contents can give very different values."], "caution": "Some of these results are doubtful; see the notes after them.", "substrate": {"formula": "TiO2", "space_group": "P4_2/mnm", "lattice_lengths_A": [4.587, 4.587, 2.957], "face": "(110)", "cells_in_the_ending": 1, "outer_planes_before_relaxing": "O, Ti₂O₂ at 1.3 Å, O at 2.5 Å", "hse06_gap_eV": 3.37, "r2scan_rvv10_gap_without_spin_orbit_coupling_eV": 2.21, "spin_orbit_coupling_included": false, "bare_ionisation_energy_eV": 8.06, "bare_electron_affinity_eV": 4.69}, "film": {"formula": "CaF2", "space_group": "Fm-3m", "lattice_lengths_A": [5.427, 5.427, 5.427], "face": "(111)", "cells_in_the_ending": 1, "outer_planes_before_relaxing": "F, Ca at 0.8 Å, F at 1.6 Å", "note": "The lattice lengths are the unstrained crystal's, and the bare levels the strained film's.", "hse06_gap_eV": 9.49, "r2scan_rvv10_gap_without_spin_orbit_coupling_eV": 7.94, "spin_orbit_coupling_included": false, "bare_ionisation_energy_eV": 9.68, "bare_electron_affinity_eV": 0.19}, "fit": "6 cells of CaF₂(111) on 4 of TiO₂(110), with [1-21] along [1-10], in 76.7 Å² and 252 atoms; the film is strained by +2.8% and −2.4% in the plane and +0.1% along its normal", "values": {"valence_offset_eV": -2.18, "conduction_offset_eV": 3.93, "work_of_separation_J_per_m2": 0.96, "shortest_distance_across_A": 1.94, "interface_dipole_eV": -0.57, "alignment": "straddling (type I), with the lower conduction edge in TiO₂ and the higher valence edge in TiO₂"}, "standard_errors": {}, "definitions": {"valence_offset_eV": "The film's valence edge less the substrate's.", "conduction_offset_eV": "The film's conduction edge less the substrate's.", "work_of_separation_J_per_m2": "The energy to part the interface into two relaxed slabs, with the film still strained.", "shortest_distance_across_A": "The shortest distance between an atom of the substrate and one of the film.", "interface_dipole_eV": "How far joining raises the film's levels against the substrate's, from where a common vacuum level puts them."}, "search": ["the learned potential PET-MAD, with D3's dispersion, relaxed 32 placings, and has a work of separation of 0.98 J/m² for this one", "TiO₂ ends, before relaxing and in one cell of its face, in O, Ti₂O₂ at 1.3 Å, O at 2.5 Å", "CaF₂ ends, before relaxing and in one cell of its face, in F, Ca at 0.8 Å, F at 1.6 Å"], "other_endings": [], "bonding": "shortest distance across 1.94 Å (F–Ti, the film's atom first); contacts within 1.17 times their covalent radii and 0.7 Å of both atoms' shortest: F–Ti 5.2 per nm² at 1.94–2.03 Å, Ca–O 5.2 per nm² at 2.44–2.70 Å, Ca–Ti 2.6 per nm² at 3.53–3.56 Å", "structure": {"cell_A": [[0.0, 6.488, 0.0], [-11.83, 0.0, 0.0], [0.0, 0.0, 50.4]], "symbols": "O Ti Ti O O O O Ti Ti O O O O Ti Ti O O O O Ti Ti O O O O Ti Ti O O O O Ti Ti O O O O Ti Ti O O O O Ti Ti O O O O Ti Ti O O O O Ti Ti O O O O Ti Ti O O O O Ti Ti O O O O Ti Ti O O O O Ti Ti O O O O Ti Ti O O O O Ti Ti O O O O Ti Ti O O O O Ti Ti O O O O Ti Ti O O O O Ti Ti O O O O Ti Ti O O O O Ti Ti O O O O Ti Ti O O O O Ti Ti O O O F Ca F F Ca F F Ca F F Ca F F Ca F F Ca F F Ca F F Ca F F Ca F F Ca F F Ca F F Ca F F Ca F F Ca F F Ca F F Ca F F Ca F F Ca F F Ca F F Ca F F Ca F F Ca F F Ca F F Ca F F Ca F F Ca F F Ca F F Ca F F Ca F F Ca F F Ca F F Ca F F Ca F F Ca F F Ca F F Ca F", "substrate_atoms": 144, "positions_from_the_learned_potential_A": [[-8.86, 6.48, 6.63], [-8.87, 3.24, 8.08], [-7.38, 0.0, 7.69], [-7.39, 2.03, 7.76], [-7.39, 4.46, 7.76], [-8.87, 0.0, 9.17], [-8.87, 3.24, 9.88], [-8.86, 6.49, 11.02], [-7.39, 3.24, 11.24], [-7.39, 5.19, 11.13], [-7.39, 1.3, 11.13], [-8.87, 3.24, 12.42], [-8.87, 0.0, 13.12], [-8.87, 3.24, 14.39], [-7.39, 0.0, 14.39], [-7.39, 1.97, 14.39], [-7.39, 4.51, 14.39], [-8.87, 0.0, 15.66], [-8.87, 3.24, 16.36], [-8.87, 0.0, 17.63], [-7.39, 3.24, 17.63], [-7.39, 5.22, 17.63], [-7.39, 1.27, 17.63], [-8.87, 3.24, 18.9], [-8.87, 0.0, 19.61], [-8.88, 3.3, 20.94], [-7.39, 6.46, 20.82], [-7.39, 1.96, 20.89], [-7.39, 4.52, 20.87], [-8.87, 0.01, 22.11], [-8.87, 3.27, 22.85], [-8.87, 0.09, 23.97], [-7.39, 3.27, 24.22], [-7.42, 5.25, 24.15], [-7.37, 1.28, 24.12], [-8.87, 3.27, 25.42], [-5.9, 6.48, 6.63], [-5.91, 3.24, 8.08], [-4.42, 0.0, 7.69], [-4.43, 2.03, 7.76], [-4.43, 4.46, 7.76], [-5.91, 0.0, 9.17], [-5.91, 3.24, 9.88], [-5.9, 6.49, 11.02], [-4.44, 3.24, 11.24], [-4.44, 5.19, 11.13], [-4.44, 1.3, 11.13], [-5.91, 3.24, 12.42], [-5.91, 0.0, 13.12], [-5.91, 3.24, 14.39], [-4.44, 0.0, 14.39], [-4.44, 1.97, 14.39], [-4.44, 4.51, 14.39], [-5.91, 0.0, 15.66], [-5.91, 3.24, 16.36], [-5.91, 0.0, 17.63], [-4.44, 3.24, 17.63], [-4.44, 5.22, 17.63], [-4.44, 1.27, 17.63], [-5.91, 3.24, 18.9], [-5.91, 0.0, 19.61], [-5.92, 3.16, 20.92], [-4.44, 6.39, 20.86], [-4.44, 1.96, 20.89], [-4.44, 4.51, 20.86], [-5.91, 6.45, 22.16], [-5.91, 3.27, 22.84], [-5.92, 6.44, 24.06], [-4.43, 3.17, 24.16], [-4.43, 5.22, 24.25], [-4.44, 1.24, 24.18], [-5.91, 3.22, 25.38], [-2.95, 6.48, 6.63], [-2.95, 3.24, 8.08], [-1.46, 0.0, 7.69], [-1.47, 2.03, 7.76], [-1.47, 4.46, 7.76], [-2.96, 0.0, 9.17], [-2.96, 3.24, 9.88], [-2.95, 6.49, 11.02], [-1.48, 3.24, 11.24], [-1.48, 5.19, 11.13], [-1.48, 1.3, 11.13], [-2.96, 3.24, 12.42], [-2.96, 0.0, 13.12], [-2.96, 3.24, 14.39], [-1.48, 0.0, 14.39], [-1.48, 1.97, 14.39], [-1.48, 4.51, 14.39], [-2.96, 0.0, 15.66], [-2.96, 3.24, 16.36], [-2.96, 0.0, 17.63], [-1.48, 3.24, 17.63], [-1.48, 5.22, 17.63], [-1.48, 1.27, 17.63], [-2.96, 3.24, 18.9], [-2.96, 0.0, 19.61], [-2.96, 3.19, 20.93], [-1.49, 0.01, 20.82], [-1.48, 1.96, 20.89], [-1.48, 4.52, 20.87], [-2.97, 6.46, 22.16], [-2.97, 3.27, 22.84], [-2.93, 6.45, 24.06], [-1.47, 3.27, 24.22], [-1.45, 5.24, 24.15], [-1.5, 1.28, 24.12], [-2.96, 3.21, 25.38], [-11.82, 6.48, 6.63], [-11.83, 3.24, 8.08], [-10.33, 0.0, 7.69], [-10.35, 2.03, 7.76], [-10.34, 4.46, 7.76], [-11.83, 0.0, 9.17], [-11.83, 3.24, 9.88], [-11.82, 6.49, 11.02], [-10.35, 3.24, 11.24], [-10.35, 5.19, 11.13], [-10.35, 1.3, 11.13], [0.0, 3.24, 12.42], [0.0, 0.0, 13.12], [0.0, 3.24, 14.39], [-10.35, 0.0, 14.39], [-10.35, 1.97, 14.39], [-10.35, 4.51, 14.39], [0.0, 0.0, 15.66], [0.0, 3.24, 16.36], [0.0, 0.0, 17.63], [-10.35, 3.24, 17.63], [-10.35, 5.22, 17.63], [-10.35, 1.27, 17.63], [0.0, 3.24, 18.9], [0.0, 0.0, 19.61], [-0.01, 3.32, 20.94], [-10.35, 0.1, 20.82], [-10.35, 1.98, 20.88], [-10.35, 4.53, 20.88], [-0.0, 0.01, 22.1], [-0.01, 3.27, 22.85], [-11.81, 0.1, 23.97], [-10.35, 3.36, 24.19], [-10.35, 5.27, 24.08], [-10.35, 1.32, 24.04], [-11.83, 3.28, 25.42], [-6.38, 1.74, 43.77], [-8.36, 2.82, 42.96], [-6.38, 3.89, 42.17], [-8.36, 2.87, 40.63], [-6.39, 3.94, 39.85], [-6.39, 1.76, 39.05], [-6.39, 3.99, 37.49], [-6.39, 1.81, 36.7], [-8.36, 2.88, 35.92], [-6.39, 1.83, 34.36], [-8.36, 2.89, 33.57], [-6.39, 3.96, 32.78], [-8.35, 2.95, 31.22], [-6.36, 4.01, 30.43], [-6.35, 1.86, 29.69], [-6.61, 4.15, 27.95], [-6.24, 1.87, 27.39], [-9.0, 0.14, 25.91], [-10.33, 1.74, 43.77], [-0.47, 2.82, 42.96], [-10.33, 3.89, 42.17], [-0.47, 2.87, 40.63], [-10.34, 3.94, 39.85], [-10.33, 1.76, 39.05], [-10.33, 3.99, 37.49], [-10.33, 1.81, 36.7], [-0.47, 2.88, 35.92], [-10.33, 1.83, 34.36], [-0.47, 2.89, 33.57], [-10.33, 3.96, 32.78], [-0.48, 2.94, 31.22], [-10.33, 4.02, 30.45], [-10.33, 1.87, 29.68], [-10.32, 3.7, 27.88], [-10.34, 1.57, 27.27], [-11.71, 0.14, 25.91], [-8.36, 4.98, 43.77], [-10.33, 6.06, 42.96], [-8.36, 0.64, 42.17], [-10.33, 6.11, 40.63], [-8.36, 0.69, 39.85], [-8.36, 5.0, 39.05], [-8.36, 0.75, 37.49], [-8.36, 5.06, 36.7], [-10.33, 6.12, 35.92], [-8.36, 5.08, 34.36], [-10.33, 6.14, 33.57], [-8.36, 0.71, 32.78], [-10.33, 6.19, 31.24], [-8.39, 0.78, 30.43], [-8.35, 5.07, 29.69], [-8.18, 1.01, 28.08], [-8.52, 5.09, 27.44], [-10.34, 6.1, 28.25], [-2.44, 1.74, 43.77], [-4.42, 2.82, 42.96], [-2.44, 3.89, 42.17], [-4.42, 2.87, 40.63], [-2.45, 3.94, 39.85], [-2.45, 1.76, 39.05], [-2.45, 3.99, 37.49], [-2.45, 1.81, 36.7], [-4.42, 2.88, 35.92], [-2.45, 1.83, 34.36], [-4.42, 2.89, 33.57], [-2.45, 3.96, 32.78], [-4.42, 2.95, 31.25], [-2.48, 4.01, 30.43], [-2.5, 1.85, 29.68], [-2.22, 4.15, 27.93], [-2.6, 1.87, 27.39], [-4.42, 2.96, 27.88], [-0.47, 4.98, 43.77], [-2.44, 6.06, 42.96], [-0.47, 0.64, 42.17], [-2.45, 6.11, 40.63], [-0.48, 0.69, 39.85], [-0.47, 5.0, 39.05], [-0.47, 0.75, 37.49], [-0.47, 5.06, 36.7], [-2.45, 6.12, 35.92], [-0.47, 5.08, 34.36], [-2.45, 6.14, 33.57], [-0.47, 0.71, 32.78], [-2.44, 6.18, 31.21], [-0.45, 0.78, 30.43], [-0.49, 5.06, 29.68], [-0.65, 1.04, 28.08], [-0.3, 5.06, 27.42], [-2.84, 6.43, 26.08], [-4.41, 4.98, 43.77], [-6.39, 6.06, 42.96], [-4.41, 0.64, 42.17], [-6.39, 6.11, 40.63], [-4.42, 0.69, 39.85], [-4.42, 5.0, 39.05], [-4.42, 0.75, 37.49], [-4.42, 5.06, 36.7], [-6.39, 6.12, 35.92], [-4.42, 5.08, 34.36], [-6.39, 6.14, 33.57], [-4.42, 0.71, 32.78], [-6.39, 6.19, 31.21], [-4.42, 0.75, 30.45], [-4.42, 5.04, 29.63], [-4.43, 0.55, 28.09], [-4.42, 5.0, 27.19], [-6.03, 6.41, 26.09]], "relaxed_positions_A": [[-8.86, 6.48, 6.63], [-8.87, 3.24, 8.08], [-7.38, 0.0, 7.69], [-7.39, 2.03, 7.76], [-7.39, 4.46, 7.76], [-8.87, 0.0, 9.17], [-8.87, 3.24, 9.88], [-8.86, 6.49, 11.02], [-7.39, 3.24, 11.24], [-7.39, 5.19, 11.13], [-7.39, 1.3, 11.13], [-8.87, 3.24, 12.42], [-8.87, 0.0, 13.12], [-8.87, 3.24, 14.39], [-7.39, 0.0, 14.39], [-7.39, 1.97, 14.39], [-7.39, 4.51, 14.39], [-8.87, 0.0, 15.66], [-8.87, 3.24, 16.36], [-8.87, 0.0, 17.63], [-7.39, 3.24, 17.63], [-7.39, 5.22, 17.63], [-7.39, 1.27, 17.63], [-8.87, 3.24, 18.9], [-8.87, 0.0, 19.61], [-8.88, 3.2, 20.94], [-7.39, 6.5, 20.83], [-7.39, 1.96, 20.88], [-7.39, 4.53, 20.87], [-8.86, 0.01, 22.11], [-8.86, 3.26, 22.85], [-8.94, 0.08, 23.98], [-7.47, 3.26, 24.23], [-7.42, 5.24, 24.15], [-7.38, 1.27, 24.13], [-8.88, 3.27, 25.44], [-5.9, 6.48, 6.63], [-5.91, 3.24, 8.08], [-4.42, 0.0, 7.69], [-4.43, 2.03, 7.76], [-4.43, 4.46, 7.76], [-5.91, 0.0, 9.17], [-5.91, 3.24, 9.88], [-5.9, 6.49, 11.02], [-4.44, 3.24, 11.24], [-4.44, 5.19, 11.13], [-4.44, 1.3, 11.13], [-5.91, 3.24, 12.42], [-5.91, 0.0, 13.12], [-5.91, 3.24, 14.39], [-4.44, 0.0, 14.39], [-4.44, 1.97, 14.39], [-4.44, 4.51, 14.39], [-5.91, 0.0, 15.66], [-5.91, 3.24, 16.36], [-5.91, 0.0, 17.63], [-4.44, 3.24, 17.63], [-4.44, 5.22, 17.63], [-4.44, 1.27, 17.63], [-5.91, 3.24, 18.9], [-5.91, 0.0, 19.61], [-5.92, 3.31, 20.91], [-4.44, 6.56, 20.86], [-4.43, 1.96, 20.88], [-4.43, 4.53, 20.86], [-5.91, 6.47, 22.16], [-5.89, 3.26, 22.84], [-5.99, 6.45, 24.07], [-4.51, 3.18, 24.16], [-4.44, 5.22, 24.26], [-4.44, 1.23, 24.2], [-5.92, 3.21, 25.39], [-2.95, 6.48, 6.63], [-2.95, 3.24, 8.08], [-1.46, 0.0, 7.69], [-1.47, 2.03, 7.76], [-1.47, 4.46, 7.76], [-2.96, 0.0, 9.17], [-2.96, 3.24, 9.88], [-2.95, 6.49, 11.02], [-1.48, 3.24, 11.24], [-1.48, 5.19, 11.13], [-1.48, 1.3, 11.13], [-2.96, 3.24, 12.42], [-2.96, 0.0, 13.12], [-2.96, 3.24, 14.39], [-1.48, 0.0, 14.39], [-1.48, 1.97, 14.39], [-1.48, 4.51, 14.39], [-2.96, 0.0, 15.66], [-2.96, 3.24, 16.36], [-2.96, 0.0, 17.63], [-1.48, 3.24, 17.63], [-1.48, 5.22, 17.63], [-1.48, 1.27, 17.63], [-2.96, 3.24, 18.9], [-2.96, 0.0, 19.61], [-2.96, 3.29, 20.92], [-1.49, -0.01, 20.83], [-1.48, 1.96, 20.88], [-1.48, 4.52, 20.87], [-2.96, 6.47, 22.17], [-2.96, 3.27, 22.84], [-3.0, 6.45, 24.07], [-1.55, 3.27, 24.22], [-1.45, 5.25, 24.16], [-1.5, 1.28, 24.13], [-2.97, 3.22, 25.39], [-11.82, 6.48, 6.63], [-11.83, 3.24, 8.08], [-10.33, 0.0, 7.69], [-10.35, 2.03, 7.76], [-10.34, 4.46, 7.76], [-11.83, 0.0, 9.17], [-11.83, 3.24, 9.88], [-11.82, 6.49, 11.02], [-10.35, 3.24, 11.24], [-10.35, 5.19, 11.13], [-10.35, 1.3, 11.13], [0.0, 3.24, 12.42], [0.0, 0.0, 13.12], [0.0, 3.24, 14.39], [-10.35, 0.0, 14.39], [-10.35, 1.97, 14.39], [-10.35, 4.51, 14.39], [0.0, 0.0, 15.66], [0.0, 3.24, 16.36], [0.0, 0.0, 17.63], [-10.35, 3.24, 17.63], [-10.35, 5.22, 17.63], [-10.35, 1.27, 17.63], [0.0, 3.24, 18.9], [0.0, 0.0, 19.61], [-0.01, 3.19, 20.93], [-10.36, -0.07, 20.82], [-10.35, 1.97, 20.88], [-10.35, 4.52, 20.87], [-0.0, 0.01, 22.11], [0.0, 3.26, 22.85], [-11.88, 0.08, 23.99], [-10.43, 3.34, 24.19], [-10.35, 5.26, 24.09], [-10.36, 1.32, 24.06], [-11.83, 3.28, 25.43], [-6.39, 1.74, 43.75], [-8.36, 2.82, 42.94], [-6.39, 3.89, 42.15], [-8.36, 2.86, 40.61], [-6.4, 3.93, 39.83], [-6.39, 1.76, 39.04], [-6.39, 3.99, 37.47], [-6.39, 1.81, 36.68], [-8.36, 2.87, 35.9], [-6.39, 1.83, 34.34], [-8.36, 2.89, 33.55], [-6.39, 3.96, 32.76], [-8.36, 2.94, 31.21], [-6.36, 4.0, 30.42], [-6.34, 1.85, 29.68], [-6.62, 4.15, 27.95], [-6.24, 1.87, 27.4], [-8.99, 0.13, 25.92], [-10.33, 1.74, 43.75], [-0.48, 2.82, 42.94], [-10.33, 3.89, 42.15], [-0.48, 2.86, 40.61], [-10.34, 3.93, 39.83], [-10.34, 1.76, 39.04], [-10.34, 3.99, 37.47], [-10.34, 1.81, 36.68], [-0.48, 2.87, 35.9], [-10.34, 1.83, 34.34], [-0.48, 2.89, 33.55], [-10.34, 3.96, 32.76], [-0.49, 2.94, 31.21], [-10.34, 4.02, 30.43], [-10.34, 1.86, 29.68], [-10.34, 3.69, 27.9], [-10.34, 1.57, 27.27], [-11.69, 0.13, 25.92], [-8.36, 4.98, 43.75], [-10.33, 6.06, 42.94], [-8.36, 0.64, 42.15], [-10.34, 6.11, 40.61], [-8.37, 0.69, 39.83], [-8.36, 5.0, 39.04], [-8.36, 0.75, 37.47], [-8.36, 5.06, 36.68], [-10.34, 6.12, 35.9], [-8.36, 5.07, 34.34], [-10.34, 6.14, 33.55], [-8.36, 0.71, 32.76], [-10.34, 6.18, 31.23], [-8.39, 0.77, 30.42], [-8.36, 5.06, 29.68], [-8.18, 1.02, 28.09], [-8.54, 5.06, 27.43], [-10.34, 6.09, 28.25], [-2.44, 1.74, 43.75], [-4.42, 2.82, 42.94], [-2.45, 3.89, 42.15], [-4.42, 2.86, 40.61], [-2.45, 3.93, 39.83], [-2.45, 1.76, 39.04], [-2.45, 3.99, 37.47], [-2.45, 1.81, 36.68], [-4.42, 2.87, 35.9], [-2.45, 1.83, 34.34], [-4.42, 2.89, 33.55], [-2.45, 3.96, 32.76], [-4.42, 2.93, 31.24], [-2.48, 4.0, 30.42], [-2.5, 1.85, 29.68], [-2.23, 4.15, 27.95], [-2.61, 1.87, 27.39], [-4.43, 2.95, 27.88], [-0.47, 4.98, 43.75], [-2.45, 6.06, 42.94], [-0.47, 0.64, 42.15], [-2.45, 6.11, 40.61], [-0.48, 0.69, 39.83], [-0.48, 5.0, 39.04], [-0.48, 0.75, 37.47], [-0.48, 5.06, 36.68], [-2.45, 6.12, 35.9], [-0.48, 5.07, 34.34], [-2.45, 6.14, 33.55], [-0.48, 0.71, 32.76], [-2.45, 6.18, 31.2], [-0.45, 0.77, 30.42], [-0.49, 5.06, 29.68], [-0.67, 1.03, 28.08], [-0.31, 5.06, 27.42], [-2.84, 6.42, 26.09], [-4.42, 4.98, 43.75], [-6.39, 6.06, 42.94], [-4.42, 0.64, 42.15], [-6.39, 6.11, 40.61], [-4.42, 0.69, 39.83], [-4.42, 5.0, 39.04], [-4.42, 0.75, 37.47], [-4.42, 5.06, 36.68], [-6.39, 6.12, 35.9], [-4.42, 5.07, 34.34], [-6.39, 6.14, 33.55], [-4.42, 0.71, 32.76], [-6.4, 6.18, 31.2], [-4.42, 0.75, 30.44], [-4.42, 5.03, 29.63], [-4.43, 0.54, 28.09], [-4.43, 4.99, 27.2], [-6.02, 6.42, 26.09]], "largest_force_eV_per_A": 0.067}, "notes_on_the_results": {"warnings": ["The joined cell has rearranged, moving an atom of F in CaF₂ by 2.9 Å, and another search could end elsewhere."]}, "run_times": ["structure search with the learned potential PET-MAD and D3 (252 atoms): 678 s on 16 vCPUs (AMD EPYC).", "r²SCAN+rVV10 potentials and edges of a bulk crystal in our DFT code, 2 runs (3 to 6 atoms): 4 to 9 s each on 16 vCPUs (AMD EPYC, Intel Xeon).", "HSE06 band edges of a bulk crystal in our DFT code, 2 runs (3 to 6 atoms): 5 to 6 s each on 16 vCPUs (AMD EPYC, Intel Xeon).", "r²SCAN+rVV10 relaxation of a slab in our DFT code, 3 runs (108 to 252 atoms): 97 to 801 s each on 16 vCPUs (AMD EPYC).", "r²SCAN+rVV10 single point of a slab in our DFT code, 3 runs (108 to 252 atoms): 59 to 396 s each on 16 vCPUs (AMD EPYC)."]}